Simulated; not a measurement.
{"formula": "BaAl4O7", "space_group": "C2/c", "property": "Bader charges", "method": {"name": "r²SCAN, with Bader's analysis of the density", "program": "our DFT code", "known_error": "In our tests on over 100 crystals, our DFT code's and VASP's mean charges of an element differed by 0.01 e in the median, and by about 0.3 e at most, in perchlorates, where our DFT code's match a calculation with all the electrons."}, "notes": ["Sites are numbered by element in the order of the structure's list, and are given only where an element's atoms differ by 0.05 e or more.", "A Bader charge is not an oxidation state: in a salt it's usually smaller, and in an alloy it also counts how the atoms share the space.", "Our own script averages the atoms' charges, and gives any maximum of the density on a bond between two like atoms of a non-metal or metalloid to those atoms.", "The remaining notes are on the crystal's structure and ground state.", "The gap in r²SCAN is typically 20 to 30% too narrow, by our tests."], "structure": {"cell": {"a": 13.201, "b": 9.247, "c": 5.614, "beta": 104.46}, "sites": [["Ba", "4e", 0, 0.1977, 0.25], ["Al", "8f", 0.1239, 0.4351, 0.7849], ["Al", "8f", 0.1736, 0.085, 0.7943], ["O", "4e", 0, 0.4934, 0.25], ["O", "8f", 0.1246, 0.0287, 0.0413], ["O", "8f", 0.1336, 0.2582, 0.6976], ["O", "8f", 0.1878, 0.4488, 0.1092]], "relaxed_in": "r²SCAN", "starting_structure": "a guess, made by putting other elements into another crystal's structure, and relaxing or resizing it with learned potentials"}, "values": {"mean_charges_e": {"Ba": 1.65, "Al": 2.57, "O": -1.7}, "charges_of_unlike_sites_e": {"O1": -1.68, "O2": -1.68, "O3": -1.69, "O4": -1.74}, "mean_basin_volumes_Å3": {"Ba": 25.2, "Al": 3.5, "O": 18.1}}, "ground_state": {"method": "r²SCAN", "program": "our DFT code", "energy_above_hull_meV_per_atom": 17, "magnetic_order": "none"}, "run_times": {"this_property": ["Our DFT code, r²SCAN single point with Bader charges (24 atoms, 135 k-points): 11 s on 16 vCPUs (AMD EPYC)."]}}